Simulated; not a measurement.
{"material": "P4₂/mnm SnO₂(110) on Pn-3m SiC₂N₄(110)", "family": "junctions of semiconductors and insulators", "design": {"substrate": "SiC2N4", "film": "SnO2", "fit": 1}, "method": "One abrupt interface between two stoichiometric slabs in vacuum, at 0 K, with the film strained to the substrate. Indices are on the axes of each space group's standard setting. Each crystal was relaxed beforehand in r²SCAN+rVV10 in VASP. The learned potential PET-MAD ranked its faces and endings, and with D3 chose the arrangement, and but for magnetic metals and some other magnets set the film's thinning and inner displacements and each slab's far face, which DFT holds as they are. r²SCAN+rVV10 in our DFT code (PAW, 480 eV, dipole correction) relaxed up to 6 Å on each side of the interface, and the same atoms of each slab alone, for up to three pairs of endings. The values are those of the pair with the highest work of separation less the cost of its two cuts, which is the potential's less what the bare slabs gain in DFT. Band edges are those of the unstrained bulk crystals in HSE06, plus any spin–orbit shift from r²SCAN in VASP, lined up by the atoms' potentials in each slab's middle, and followed to the interface along any field there.", "check_against_measurements": {"summary": "The valence offsets were compared with published measurements on 103 pairs, whatever face was measured, and the conduction offsets on 40, many of them derived from measured gaps. They were 0.91 and 0.93 eV off (root mean square). Half of the valence offsets were within 0.38 eV, but 19 missed by over 1 eV, and the worst by 3.9 eV. Sorted afterwards, those with a face that is said to be made neutral by a partly filled plane, or with a warning of a field, did no better than predicting no change, and those with a gap of over 6 eV were about 1.2 eV off. The work and the dipole are unchecked. About a fifth of the library was added after this comparison: most of its magnets, ordered alloys and semimetals, every crystal of over 24 atoms, and those with Pr, Nd or a noble gas.", "properties": {"valence offset": {"bar": "missed, with a mean error in a change of 0.92 eV, against a bar of 0.35 and 1.76 for predicting no change", "least_change_taken_as_resolved": "0.95 eV"}, "conduction offset": {"bar": "missed, with a mean error in a change of 0.70 eV, against a bar of 0.35 and 1.42 for predicting no change", "least_change_taken_as_resolved": "0.95 eV"}}}, "warnings": ["Nothing tests how far the two crystals would react in time, or whether this interface could be grown. Other faces, endings or oxygen contents can give very different values."], "caution": "Some of these results are doubtful; see the notes after them.", "substrate": {"formula": "SiC2N4", "space_group": "Pn-3m", "lattice_lengths_A": [6.639, 6.639, 6.639], "face": "(110)", "cells_in_the_ending": 1, "outer_planes_before_relaxing": "N, C at 1.0 Å, N at 2.0 Å (the cut goes through a plane of N₂, and leaves it partly filled, with N)", "on_the_relaxed_bare_face": "each element's outermost atom lies at a depth of 0.0 Å for N, 0.0 Å for C and 0.7 Å for Si", "hse06_gap_eV": 5.56, "r2scan_rvv10_gap_without_spin_orbit_coupling_eV": 4.79, "spin_orbit_coupling_included": false, "bare_ionisation_energy_eV": 7.2, "bare_electron_affinity_eV": 1.63}, "film": {"formula": "SnO2", "space_group": "P4_2/mnm", "lattice_lengths_A": [4.752, 4.752, 3.205], "face": "(110)", "cells_in_the_ending": 1, "outer_planes_before_relaxing": "O, Sn₂O₂ at 1.3 Å, O at 2.6 Å", "on_the_relaxed_bare_face": "each element's outermost atom lies at a depth of 0.0 Å for O and 1.2 Å for Sn", "note": "The lattice lengths are the unstrained crystal's, and the bare levels the strained film's.", "hse06_gap_eV": 2.85, "r2scan_rvv10_gap_without_spin_orbit_coupling_eV": 1.75, "spin_orbit_coupling_included": true, "bare_ionisation_energy_eV": 9.29, "bare_electron_affinity_eV": 6.44}, "fit": "3 cells of SnO₂(110) on 1 of SiC₂N₄(110), with [1-10] along [001], in 62.3 Å² and 164 atoms; the film is strained by −1.2% and −2.3% in the plane and +1.1% along its normal", "values": {"valence_offset_eV": 0.56, "conduction_offset_eV": -2.15, "work_of_separation_J_per_m2": 0.21, "shortest_distance_across_A": 2.1, "interface_dipole_eV": 2.65, "alignment": "straddling (type I), with the lower conduction edge in SnO₂ and the higher valence edge in SnO₂"}, "standard_errors": {}, "definitions": {"valence_offset_eV": "The film's valence edge less the substrate's.", "conduction_offset_eV": "The film's conduction edge less the substrate's.", "work_of_separation_J_per_m2": "The energy to part the interface into two relaxed slabs, with the film still strained.", "shortest_distance_across_A": "The shortest distance between an atom of the substrate and one of the film.", "interface_dipole_eV": "How far joining raises the film's levels against the substrate's, from where a common vacuum level puts them."}, "search": ["the learned potential PET-MAD, with D3's dispersion, relaxed 32 placings, and has a work of separation of 0.13 J/m² for this one", "SiC₂N₄ ends, before relaxing and in one cell of its face, in N, C at 1.0 Å, N at 2.0 Å (the cut goes through a plane of N₂, and leaves it partly filled, with N)", "SnO₂ ends, before relaxing and in one cell of its face, in O, Sn₂O₂ at 1.3 Å, O at 2.6 Å"], "other_endings": [], "bonding": "shortest distance across 2.10 Å (Sn–N, the film's atom first); contacts within 1.17 times their covalent radii and 0.7 Å of both atoms' shortest: Sn–N 1.6 per nm² at 2.10 Å", "structure": {"cell_A": [[6.639, 0.0, 0.0], [0.0, 9.39, 0.0], [0.0, 0.0, 53.76]], "symbols": "N C N Si Si C C N N N N N N C C N N Si Si C C N N N N N N C C N N Si Si C C N N N N N N C C N N Si Si C C N N N N N C N O Sn Sn O O O O Sn Sn O O O O Sn Sn O O O O Sn Sn O O O O Sn Sn O O O O Sn Sn O O O O Sn Sn O O O O Sn Sn O O O O Sn Sn O O O O Sn Sn O O O O Sn Sn O O O O Sn Sn O O O O Sn Sn O O O O Sn Sn O O O O Sn Sn O O O O Sn Sn O O O O Sn Sn O O O O Sn Sn O O O", "substrate_atoms": 56, "positions_from_the_learned_potential_A": [[1.83, 4.97, 7.35], [1.46, 5.06, 8.46], [1.13, 5.14, 9.69], [6.59, 5.15, 10.79], [3.69, 0.44, 11.32], [4.73, 7.36, 10.92], [5.07, 2.67, 10.69], [3.88, 8.24, 11.17], [5.46, 6.46, 10.71], [4.66, 1.5, 10.57], [5.55, 3.74, 10.76], [2.43, 1.0, 12.22], [0.52, 5.23, 12.38], [1.7, 0.45, 13.05], [1.46, 4.98, 13.11], [0.97, 0.0, 13.85], [2.35, 4.69, 13.85], [0.0, 0.0, 15.22], [3.32, 4.69, 15.22], [4.98, 2.35, 15.22], [4.98, 7.04, 15.22], [4.29, 3.33, 15.22], [5.67, 1.37, 15.22], [4.29, 6.06, 15.22], [5.67, 8.02, 15.22], [2.35, 4.69, 16.59], [0.97, 0.0, 16.59], [1.66, 4.69, 17.57], [1.66, 0.0, 17.57], [0.97, 4.69, 18.55], [2.35, 0.0, 18.55], [0.0, 4.69, 19.91], [3.32, 0.0, 19.91], [4.98, 7.04, 19.91], [4.98, 2.35, 19.91], [4.29, 8.02, 19.91], [5.67, 6.06, 19.91], [4.29, 1.37, 19.91], [5.67, 3.33, 19.91], [2.31, 0.04, 21.26], [0.97, 4.68, 21.33], [1.2, 9.16, 21.65], [1.81, 4.85, 22.14], [0.09, 8.92, 22.08], [2.67, 5.12, 22.98], [6.46, 8.95, 23.78], [3.94, 4.34, 23.71], [4.77, 1.86, 23.95], [5.27, 6.49, 24.24], [3.88, 2.72, 23.8], [5.57, 1.0, 24.03], [5.15, 5.25, 24.32], [5.38, 7.66, 24.1], [1.29, 8.73, 24.48], [2.05, 9.29, 25.26], [2.9, 0.43, 25.92], [2.86, 3.4, 46.41], [6.19, 3.4, 44.93], [2.87, 4.97, 45.22], [4.95, 4.97, 45.22], [0.79, 4.97, 45.2], [2.88, 3.4, 43.76], [6.18, 3.4, 42.94], [2.87, 3.4, 41.7], [6.19, 4.97, 41.6], [1.57, 4.97, 41.65], [4.17, 4.97, 41.64], [6.19, 3.4, 40.33], [2.87, 3.4, 39.59], [6.19, 3.4, 38.26], [2.87, 4.97, 38.26], [4.9, 4.96, 38.26], [0.84, 4.97, 38.26], [2.87, 3.4, 36.93], [6.19, 3.4, 36.19], [2.87, 3.4, 34.86], [6.19, 4.97, 34.86], [1.58, 4.96, 34.87], [4.16, 4.97, 34.86], [6.19, 3.4, 33.53], [2.87, 3.4, 32.8], [6.19, 3.41, 31.42], [2.87, 4.97, 31.55], [4.89, 4.97, 31.5], [0.85, 4.97, 31.49], [2.88, 3.43, 30.22], [6.17, 3.43, 29.37], [2.86, 3.4, 28.24], [6.18, 4.95, 27.9], [1.61, 4.96, 27.93], [4.08, 4.96, 27.83], [6.16, 3.38, 26.69], [2.86, 6.53, 46.41], [6.19, 6.53, 44.93], [2.87, 8.1, 45.22], [4.95, 8.1, 45.22], [0.79, 8.1, 45.2], [2.88, 6.53, 43.76], [6.18, 6.53, 42.94], [2.87, 6.53, 41.7], [6.19, 8.1, 41.6], [1.57, 8.1, 41.65], [4.17, 8.1, 41.64], [6.19, 6.53, 40.33], [2.87, 6.53, 39.59], [6.19, 6.53, 38.26], [2.87, 8.1, 38.26], [4.9, 8.09, 38.26], [0.84, 8.1, 38.26], [2.87, 6.53, 36.93], [6.19, 6.53, 36.19], [2.87, 6.53, 34.86], [6.19, 8.1, 34.86], [1.58, 8.09, 34.87], [4.16, 8.1, 34.86], [6.19, 6.53, 33.53], [2.87, 6.53, 32.8], [6.19, 6.53, 31.43], [2.87, 8.11, 31.48], [4.89, 8.09, 31.48], [0.85, 8.09, 31.47], [2.88, 6.5, 30.21], [6.17, 6.49, 29.37], [2.86, 6.53, 28.23], [6.18, 8.08, 27.96], [1.61, 8.06, 28.01], [4.12, 8.06, 28.02], [6.18, 6.53, 26.7], [2.86, 0.27, 46.41], [6.19, 0.27, 44.93], [2.87, 1.84, 45.22], [4.95, 1.84, 45.22], [0.79, 1.84, 45.2], [2.88, 0.27, 43.76], [6.18, 0.27, 42.94], [2.87, 0.27, 41.7], [6.19, 1.84, 41.6], [1.57, 1.84, 41.65], [4.17, 1.84, 41.64], [6.19, 0.27, 40.33], [2.87, 0.27, 39.59], [6.19, 0.27, 38.26], [2.87, 1.84, 38.26], [4.9, 1.83, 38.26], [0.84, 1.84, 38.26], [2.87, 0.27, 36.93], [6.19, 0.27, 36.19], [2.87, 0.27, 34.86], [6.19, 1.84, 34.86], [1.58, 1.83, 34.87], [4.16, 1.84, 34.86], [6.19, 0.27, 33.53], [2.87, 0.27, 32.8], [6.19, 0.27, 31.42], [2.87, 1.82, 31.48], [4.89, 1.84, 31.48], [0.85, 1.84, 31.47], [2.87, 0.27, 30.12], [6.18, 0.26, 29.38], [2.88, 0.28, 28.02], [6.18, 1.83, 27.94], [1.6, 1.88, 28.07], [4.13, 1.88, 28.08], [6.19, 0.25, 26.73]], "relaxed_positions_A": [[1.83, 4.97, 7.35], [1.46, 5.06, 8.46], [1.13, 5.14, 9.69], [6.59, 5.15, 10.79], [3.69, 0.44, 11.32], [4.73, 7.36, 10.92], [5.07, 2.67, 10.69], [3.88, 8.24, 11.17], [5.46, 6.46, 10.71], [4.66, 1.5, 10.57], [5.55, 3.74, 10.76], [2.43, 1.0, 12.22], [0.52, 5.23, 12.38], [1.7, 0.45, 13.05], [1.46, 4.98, 13.11], [0.97, 0.0, 13.85], [2.35, 4.69, 13.85], [0.0, 0.0, 15.22], [3.32, 4.69, 15.22], [4.98, 2.35, 15.22], [4.98, 7.04, 15.22], [4.29, 3.33, 15.22], [5.67, 1.37, 15.22], [4.29, 6.06, 15.22], [5.67, 8.02, 15.22], [2.35, 4.69, 16.59], [0.97, 0.0, 16.59], [1.66, 4.69, 17.57], [1.66, 0.0, 17.57], [0.97, 4.69, 18.55], [2.35, 0.0, 18.55], [0.0, 4.69, 19.91], [3.32, 0.0, 19.91], [4.98, 7.04, 19.91], [4.98, 2.35, 19.91], [4.29, 8.02, 19.91], [5.67, 6.06, 19.91], [4.29, 1.37, 19.91], [5.67, 3.33, 19.91], [2.29, 0.02, 21.24], [0.94, 4.69, 21.32], [1.19, 9.27, 21.72], [1.64, 4.78, 22.27], [0.09, 9.15, 22.22], [2.34, 4.9, 23.26], [6.55, 9.12, 23.97], [3.74, 4.46, 24.0], [4.96, 2.06, 24.23], [5.09, 6.79, 24.43], [4.04, 2.88, 24.13], [5.82, 1.26, 24.24], [4.73, 5.61, 24.53], [5.38, 7.92, 24.24], [1.43, 8.72, 24.47], [2.26, 9.24, 25.23], [3.14, 0.31, 25.9], [2.97, 3.35, 46.36], [6.3, 3.35, 44.88], [2.98, 4.91, 45.17], [5.06, 4.92, 45.18], [0.9, 4.92, 45.15], [2.99, 3.35, 43.71], [6.29, 3.35, 42.89], [2.98, 3.35, 41.65], [6.3, 4.92, 41.55], [1.67, 4.92, 41.61], [4.28, 4.92, 41.59], [6.3, 3.35, 40.28], [2.97, 3.35, 39.54], [6.3, 3.35, 38.21], [2.98, 4.92, 38.21], [5.01, 4.91, 38.21], [0.95, 4.92, 38.21], [2.98, 3.35, 36.88], [6.29, 3.35, 36.14], [2.98, 3.35, 34.82], [6.3, 4.92, 34.82], [1.69, 4.91, 34.82], [4.27, 4.92, 34.81], [6.3, 3.35, 33.49], [2.97, 3.35, 32.75], [6.3, 3.35, 31.37], [2.97, 4.92, 31.51], [4.99, 4.91, 31.42], [0.96, 4.92, 31.45], [2.96, 3.38, 30.17], [6.33, 3.38, 29.31], [2.99, 3.35, 28.2], [6.31, 4.9, 27.85], [1.76, 4.91, 27.81], [4.23, 4.92, 27.84], [6.27, 3.33, 26.62], [2.97, 6.48, 46.36], [6.3, 6.48, 44.88], [2.98, 8.04, 45.17], [5.06, 8.05, 45.18], [0.9, 8.05, 45.15], [2.99, 6.48, 43.71], [6.29, 6.48, 42.89], [2.98, 6.48, 41.65], [6.3, 8.05, 41.55], [1.67, 8.04, 41.61], [4.28, 8.05, 41.59], [6.3, 6.48, 40.28], [2.97, 6.48, 39.54], [6.3, 6.48, 38.21], [2.98, 8.05, 38.21], [5.01, 8.04, 38.21], [0.95, 8.05, 38.21], [2.98, 6.48, 36.88], [6.29, 6.48, 36.14], [2.98, 6.48, 34.82], [6.3, 8.05, 34.82], [1.69, 8.04, 34.82], [4.27, 8.05, 34.81], [6.3, 6.48, 33.49], [2.97, 6.48, 32.75], [6.3, 6.48, 31.38], [2.97, 8.06, 31.44], [4.99, 8.04, 31.41], [0.96, 8.04, 31.42], [2.97, 6.45, 30.16], [6.33, 6.44, 29.33], [2.98, 6.47, 28.2], [6.33, 8.03, 27.92], [1.75, 8.02, 27.96], [4.27, 7.99, 28.0], [6.34, 6.49, 26.66], [2.97, 0.22, 46.36], [6.3, 0.22, 44.88], [2.98, 1.78, 45.17], [5.06, 1.79, 45.18], [0.9, 1.79, 45.15], [2.99, 0.22, 43.71], [6.29, 0.22, 42.89], [2.98, 0.22, 41.65], [6.3, 1.79, 41.55], [1.67, 1.79, 41.61], [4.28, 1.79, 41.59], [6.3, 0.22, 40.28], [2.97, 0.22, 39.54], [6.3, 0.22, 38.21], [2.98, 1.79, 38.21], [5.01, 1.78, 38.21], [0.95, 1.79, 38.21], [2.98, 0.22, 36.88], [6.29, 0.22, 36.14], [2.98, 0.22, 34.82], [6.3, 1.79, 34.82], [1.69, 1.78, 34.82], [4.27, 1.79, 34.81], [6.3, 0.22, 33.49], [2.97, 0.22, 32.75], [6.3, 0.22, 31.37], [2.98, 1.77, 31.44], [4.99, 1.79, 31.41], [0.96, 1.79, 31.42], [2.98, 0.22, 30.08], [6.32, 0.22, 29.32], [3.03, 0.22, 28.0], [6.32, 1.79, 27.88], [1.74, 1.82, 27.96], [4.28, 1.83, 28.05], [6.32, 0.19, 26.66]], "largest_force_eV_per_A": 0.037}, "notes_on_the_results": {"warnings": ["Alone, the slab of SiC₂N₄ has states deep in its gap, as a face that isn't fully reconstructed does. Its bare levels, the dipole and the work may therefore be far from a real surface's, and so may the line-up where the crystals hardly bond.", "The joined cell has rearranged, moving an atom of N in SiC₂N₄ by 2.2 Å, and another search could end elsewhere.", "Alone, the slab of SiC₂N₄ has rearranged, moving an atom of N by 3.6 Å. Its bare levels are that slab's, and the work is measured against it."]}, "run_times": ["structure search with the learned potential PET-MAD and D3 (164 atoms): 781 s on 16 vCPUs (AMD EPYC).", "r²SCAN+rVV10 potentials and edges of a bulk crystal in our DFT code, 2 runs (6 to 14 atoms): 5 to 6 s each on 16 vCPUs (AMD EPYC, Intel Xeon).", "HSE06 band edges of a bulk crystal in our DFT code, 2 runs (6 to 14 atoms): 5 to 7 s each on 16 vCPUs (AMD EPYC).", "r²SCAN+rVV10 relaxation of a slab in our DFT code, 3 runs (56 to 164 atoms): 67 to 1,143 s each on 16 vCPUs (AMD EPYC).", "r²SCAN+rVV10 single point of a slab in our DFT code, 3 runs (56 to 164 atoms): 19 to 122 s each on 16 vCPUs (AMD EPYC, Intel Xeon)."]}